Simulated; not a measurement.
{"material": "amorphous Sb₂₄Se₇₆", "family": "chalcogenide glasses", "design": {"Ge": 0, "As": 0, "Sb": 24, "Si": 0, "Ga": 0, "chalcogens": {"Se": 100}}, "nominal_atomic_percent": {"Sb": 24, "Se": 76.0}, "method": "One small cell of this glass. Two learned potentials were used, both NEPs fitted to r²SCAN-D3. The second is the first, fitted further with 1,739 structures of Sb with S, Se or Te. The second quenched this cell from the melt, at the density of its own larger glasses. The first's quench, which is also among the runs, only gave the glass's own record its density. r²SCAN-D3 in the DFT code relaxed the atoms without spin, with the volume held, and HSE06 was run on the result. A gap lies between a cell's highest filled and lowest empty levels at Γ. The gap without tail states leaves about four orbitals per hundred atoms out of each band. The formation energy is from the elements' crystals, with no correction. The quench is many orders of magnitude faster than any real melt's, and the glass has no hydrogen or pores, so a deposited film may be denser or lighter. This composition may crystallise or unmix when it is really melted. The potentials' structures are approximate, which can leave the gaps a little too narrow, and the second's haven't been compared with measurements. No glass with Sb and without Ge was compared with measurements.", "check_against_measurements": "None of these values has been checked against measurements.", "atoms_in_the_cell": {"Sb": 20, "Se": 63}, "shows_crystalline_order": false, "formation_energy_ev_per_atom": -0.077, "r2scan_gap_ev": null, "r2scan_gap_without_tail_states_ev": 1.572, "hse06_gap_ev": null, "hse06_gap_without_tail_states_ev": 2.084, "relaxation": {"converged": true, "largest_force_left_ev_per_angstrom": 0.027}, "structure_from_the_learned_potential": {"cubic_cell_side_angstrom": 13.73, "positions_angstrom": {"Sb": [[10.023, 4.672, 7.013], [8.5, 0.379, 11.346], [9.244, 9.447, 1.161], [13.699, 7.593, 9.417], [6.357, 9.857, 4.322], [6.868, 1.591, 8.325], [3.977, 5.76, 10.007], [1.267, 7.991, 13.057], [9.865, 7.704, 9.499], [11.528, 10.507, 7.252], [10.664, 0.667, 7.554], [7.213, 12.755, 1.285], [6.77, 5.142, 2.296], [12.573, 8.081, 4.157], [11.526, 11.586, 11.051], [2.645, 7.329, 4.784], [4.771, 7.769, 0.072], [3.028, 11.988, 11.158], [2.456, 10.835, 6.127], [3.886, 1.469, 13.69]], "Se": [[4.058, 0.225, 2.287], [9.788, 3.213, 13.41], [9.05, 9.627, 4.622], [12.521, 1.786, 5.982], [12.259, 0.644, 1.019], [6.379, 2.321, 13.674], [9.818, 3.245, 2.021], [4.374, 3.213, 10.537], [11.318, 7.008, 7.4], [2.157, 12.588, 2.112], [6.202, 4.672, 13.504], [13.536, 11.573, 12.771], [7.818, 13.015, 9.069], [1.915, 1.089, 8.614], [9.568, 11.922, 0.485], [5.076, 7.081, 2.603], [2.93, 5.322, 7.622], [11.824, 3.865, 5.286], [0.176, 2.234, 1.59], [8.922, 7.244, 4.483], [4.991, 8.433, 7.389], [12.624, 10.155, 2.55], [0.773, 6.775, 3.038], [11.15, 3.603, 9.135], [10.655, 6.714, 2.964], [2.036, 8.662, 10.635], [4.101, 3.517, 6.719], [2.439, 2.709, 5.308], [0.217, 11.771, 5.145], [0.849, 13.589, 3.805], [4.966, 13.246, 12.346], [6.312, 10.328, 1.731], [12.564, 5.419, 0.531], [5.619, 10.312, 8.598], [8.367, 8.426, 12.592], [2.944, 9.638, 0.428], [11.864, 9.198, 0.556], [3.076, 3.835, 3.314], [10.353, 12.383, 5.925], [6.885, 7.0, 7.477], [13.013, 11.883, 8.921], [1.009, 13.453, 11.978], [7.917, 13.193, 3.769], [2.209, 2.304, 10.594], [5.337, 9.416, 10.796], [3.26, 9.754, 3.897], [0.239, 5.248, 10.557], [3.522, 13.141, 8.789], [7.291, 10.328, 11.753], [5.315, 3.183, 3.253], [10.557, 1.069, 2.543], [0.117, 3.616, 13.403], [13.414, 4.056, 8.625], [9.417, 10.157, 8.771], [8.18, 2.721, 10.246], [11.862, 8.3, 11.123], [10.651, 5.324, 12.895], [6.531, 5.659, 9.381], [6.148, 12.363, 5.041], [8.649, 1.916, 6.4], [2.904, 5.988, 13.331], [1.143, 8.615, 6.572], [11.082, 0.44, 11.145]]}}, "structure_relaxed_by_dft": {"cubic_cell_side_angstrom": 13.73, "positions_angstrom": {"Sb": [[9.981, 4.767, 6.878], [8.04, 0.232, 11.168], [9.135, 9.268, 1.063], [0.45, 7.005, 9.112], [6.198, 9.764, 4.085], [6.853, 1.329, 7.863], [4.344, 5.269, 10.277], [1.27, 7.862, 12.77], [10.385, 7.649, 9.421], [11.635, 10.604, 7.33], [10.619, 0.602, 7.553], [7.137, 12.769, 1.325], [7.211, 5.471, 2.01], [12.539, 8.223, 4.272], [11.228, 11.787, 11.114], [2.608, 7.446, 5.06], [4.639, 7.43, 13.582], [2.599, 12.108, 11.204], [2.671, 11.049, 5.882], [4.014, 1.572, 13.683]], "Se": [[4.341, 0.389, 2.304], [9.966, 3.326, 13.527], [8.878, 9.874, 4.325], [12.632, 1.927, 6.361], [12.059, 0.521, 1.33], [6.543, 2.262, 0.003], [9.903, 3.334, 2.237], [4.446, 2.629, 10.541], [11.634, 6.778, 7.296], [2.355, 12.886, 2.198], [6.379, 4.582, 13.33], [13.227, 11.769, 12.796], [7.821, 12.838, 8.788], [1.589, 1.148, 8.677], [9.499, 11.773, 0.628], [5.201, 7.084, 2.377], [3.059, 5.24, 8.015], [11.639, 3.691, 5.168], [13.518, 2.212, 1.941], [8.954, 7.544, 4.766], [4.822, 8.285, 7.576], [12.734, 9.896, 2.255], [0.622, 6.439, 3.758], [10.72, 3.553, 9.081], [10.621, 6.718, 3.299], [2.417, 8.139, 10.447], [4.354, 3.402, 7.147], [3.306, 2.676, 5.229], [0.387, 12.009, 5.142], [1.128, 0.175, 3.981], [4.679, 13.15, 12.402], [6.064, 10.438, 1.555], [12.638, 5.646, 0.579], [5.752, 10.316, 8.325], [8.567, 8.534, 12.244], [3.024, 9.431, 0.167], [11.681, 8.948, 0.374], [3.958, 4.167, 3.533], [10.547, 12.408, 5.818], [6.494, 6.68, 7.207], [12.672, 12.341, 9.002], [0.755, 13.677, 12.071], [7.71, 13.159, 3.841], [2.098, 2.373, 10.638], [5.445, 10.057, 10.672], [3.071, 9.648, 3.708], [13.432, 5.195, 10.813], [3.146, 13.155, 8.805], [7.471, 10.568, 11.705], [6.27, 3.589, 3.483], [10.101, 1.057, 2.617], [13.579, 3.607, 0.008], [13.049, 3.688, 8.996], [9.411, 9.83, 8.439], [7.621, 2.554, 10.058], [12.59, 8.812, 10.148], [10.4, 5.55, 13.277], [6.825, 5.724, 9.316], [5.887, 12.211, 4.985], [8.734, 1.934, 6.2], [2.646, 5.795, 13.574], [1.325, 9.002, 6.788], [10.613, 0.571, 11.388]]}}, "notes_on_the_results": {"why_null": "Values of r2scan_gap_ev and hse06_gap_ev that aren't known to be sound are left out."}, "run_times": ["the first learned potential's quench at 0.5 K/ps in LAMMPS, 4 melts to a run, 4 runs (400 atoms): 6,013 to 6,071 s each on 4 vCPUs (AMD EPYC).", "the second learned potential's quench at 0.5 K/ps in LAMMPS, 16 melts to a run: 6,467 s on 16 vCPUs (AMD EPYC).", "the second learned potential's quench of small cells in LAMMPS, 6 cells to a run: 151 s on 8 vCPUs (AMD EPYC).", "r²SCAN-D3 relaxation of the atoms in the DFT code, 6 cells to a run: 323 s on 16 vCPUs (AMD EPYC).", "HSE06 single point, 6 cells to a run: 505 s on 16 vCPUs (Intel Xeon).", "r²SCAN-D3 single point, 6 cells to a run: 72 s on 16 vCPUs (AMD EPYC)."]}